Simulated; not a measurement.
{"material": "R-3m TlBiS₂(0001) on P6₃/mmc MnTe(0001)", "family": "junctions of semiconductors and insulators", "design": {"substrate": "MnTe", "film": "TlBiS2", "fit": 1}, "method": "One abrupt interface between two stoichiometric slabs in vacuum, at 0 K, with the film strained to the substrate. Indices are on the axes of each space group's standard setting. Each crystal was relaxed beforehand in r²SCAN+rVV10 in VASP. The learned potential PET-MAD ranked its faces and endings, and with D3 chose the arrangement, and but for magnetic metals and some other magnets set the film's thinning and inner displacements and each slab's far face, which DFT holds as they are. r²SCAN+rVV10 in our DFT code (PAW, 480 eV, dipole correction) relaxed up to 6 Å on each side of the interface, and the same atoms of each slab alone, for up to three pairs of endings. The values are those of the pair with the highest work of separation less the cost of its two cuts, which is the potential's less what the bare slabs gain in DFT. Band edges are those of the unstrained bulk crystals in HSE06, plus any spin–orbit shift, lined up by the atoms' potentials in each slab's middle, and followed to the interface along any field there. The spin–orbit shifts of TlBiS₂ are HSE06's own, on that build. They're how far the whole zone's edges move, against the mean potential, when the coupling is turned on. The spin–orbit shifts of MnTe are from r²SCAN in VASP.", "check_against_measurements": {"summary": "The valence offsets were compared with published measurements on 103 pairs, whatever face was measured, and the conduction offsets on 40, many of them derived from measured gaps. They were 0.91 and 0.93 eV off (root mean square). Half of the valence offsets were within 0.38 eV, but 19 missed by over 1 eV, and the worst by 3.9 eV. Sorted afterwards, those with a face that is said to be made neutral by a partly filled plane, or with a warning of a field, did no better than predicting no change, and those with a gap of over 6 eV were about 1.2 eV off. The work and the dipole are unchecked. About a fifth of the library was added after this comparison: most of its magnets, ordered alloys and semimetals, every crystal of over 24 atoms, and those with Pr, Nd or a noble gas.", "properties": {"valence offset": {"bar": "missed, with a mean error in a change of 0.92 eV, against a bar of 0.35 and 1.76 for predicting no change", "least_change_taken_as_resolved": "0.95 eV"}, "conduction offset": {"bar": "missed, with a mean error in a change of 0.70 eV, against a bar of 0.35 and 1.42 for predicting no change", "least_change_taken_as_resolved": "0.95 eV"}}}, "known_limit": "Our DFT code often warns that a k-mesh, which is shifted off Γ, lacks the crystal's symmetry. For 107 bulk crystals with that warning, the HSE06 gaps were within 0.1 eV of VASP's. Its effect on the slabs is untested.", "warnings": ["HSE06 can miss a magnet's gap by over 1 eV. It makes those of iron(III)'s and chromium(III)'s oxides too wide, and those of manganese(II)'s compounds too narrow.", "Nothing tests how far the two crystals would react in time, or whether this interface could be grown. Other faces, endings or oxygen contents can give very different values."], "caution": "Some of these results are doubtful; see the notes after them.", "substrate": {"formula": "MnTe", "space_group": "P6_3/mmc", "lattice_lengths_A": [4.113, 4.113, 6.571], "face": "(0001)", "cells_in_the_ending": 2, "outer_planes_before_relaxing": "Te, Mn₂ at 1.6 Å", "on_the_relaxed_bare_face": "each element's outermost atom lies at a depth of 0.0 Å for Te and 1.5 Å for Mn", "space_group_note": "The group is that without the spins. The cell was relaxed in a magnetic order of lower symmetry.", "hse06_gap_eV": 1.07, "r2scan_rvv10_gap_without_spin_orbit_coupling_eV": 0.75, "spin_orbit_coupling_included": true, "bare_ionisation_energy_eV": 5.46, "bare_electron_affinity_eV": 4.4}, "film": {"formula": "TlBiS2", "space_group": "R-3m", "lattice_lengths_A": [4.101, 4.101, 22.053], "face": "(0001)", "cells_in_the_ending": 2, "outer_planes_before_relaxing": "Tl, S₂ at 2.1 Å", "on_the_relaxed_bare_face": "each element's outermost atom lies at a depth of 0.0 Å for Tl, 1.8 Å for S and 3.3 Å for Bi", "note": "The lattice lengths are the unstrained crystal's, and the bare levels the strained film's.", "hse06_gap_eV": 0.23, "r2scan_rvv10_gap_without_spin_orbit_coupling_eV": 0.58, "spin_orbit_coupling_included": true, "bare_ionisation_energy_eV": 4.28, "bare_electron_affinity_eV": 4.05}, "fit": "2 cells of TlBiS₂(0001) on 2 of MnTe(0001), with [11-20] along [2-1-10], in 29.3 Å² and 52 atoms; the film is strained by +0.3% and +0.3% in the plane and −0.3% along its normal", "values": {"valence_offset_eV": 0.28, "conduction_offset_eV": -0.55, "work_of_separation_J_per_m2": 0.42, "shortest_distance_across_A": 3.76, "interface_dipole_eV": -0.9, "alignment": "straddling (type I), with the lower conduction edge in TlBiS₂ and the higher valence edge in TlBiS₂"}, "standard_errors": {}, "definitions": {"valence_offset_eV": "The film's valence edge less the substrate's.", "conduction_offset_eV": "The film's conduction edge less the substrate's.", "work_of_separation_J_per_m2": "The energy to part the interface into two relaxed slabs, with the film still strained.", "shortest_distance_across_A": "The shortest distance between an atom of the substrate and one of the film.", "interface_dipole_eV": "How far joining raises the film's levels against the substrate's, from where a common vacuum level puts them."}, "search": ["the learned potential PET-MAD, with D3's dispersion, relaxed 32 placings, and has a work of separation of 0.36 J/m² for this one", "MnTe(0001) is made neutral by a partly filled outer plane, and ends, before relaxing and in 2 cells of its face, in Te, Mn₂ at 1.6 Å", "TlBiS₂(0001) is made neutral by a partly filled outer plane, and ends, before relaxing and in 2 cells of its face, in Tl, S₂ at 2.1 Å", "the potential has no spin, and was given Mg in place of Mn"], "other_endings": [], "bonding": "shortest distance across 3.76 Å (Tl–Mn, the film's atom first); contacts within 1.17 times their covalent radii and 0.7 Å of both atoms' shortest: none", "magnetism": ["bulk MnTe is antiferromagnetic, with 4.3 µB on Mn, which came lowest from 6 collinear starts in VASP's r²SCAN before it was relaxed, by 33 meV for each magnetic atom; longer and non-collinear orders weren't tried, and the real crystal's may differ", "in our DFT code's spheres, which differ from VASP's, its magnetic atoms nearest the interface have 4.3 to 4.4 µB on Mn, against 4.3 to 4.4 µB on Mn at the bare face; inside the slab they have 4.4 µB on Mn", "MnTe's cells are counted as magnetic ones, and its slab's moments needn't cancel", "MnTe's spin–orbit shifts are for one arbitrary direction of its spins", "with spins started as in the bulk, the joined cell has 10.0 µB, and its parts 10.0"], "moments_of_the_structures_atoms_bohr_magnetons": [0.01, 4.37, 4.46, -0.02, 0.03, -4.35, -4.42, 0.01, 0.0, 4.36, 4.36, -0.0, 0.0, -4.35, -4.35, -0.0, 0.0, 4.36, 4.35, 0.01, -0.0, -4.39, -4.32, -0.02, 0.03, 4.42, 4.32, 0.02, 0.0, 0.0, 0.0, 0.0, 0.0, 0.0, 0.0, 0.0, 0.0, 0.0, 0.0, 0.0, 0.0, 0.0, 0.0, 0.0, 0.0, 0.0, 0.0, 0.0, 0.0, 0.01, 0.01, 0.02], "structure": {"cell_A": [[-2.056, 3.562, 0.0], [-6.169, -3.562, 0.0], [0.0, 0.0, 60.48]], "symbols": "Te Mn Mn Te Te Mn Mn Te Te Mn Mn Te Te Mn Mn Te Te Mn Mn Te Te Mn Mn Te Te Mn Mn Te Tl S S Bi Bi S S Tl Tl S S Bi Bi S S Tl Tl S S Bi Bi S S Tl", "substrate_atoms": 28, "positions_from_the_learned_potential_A": [[-4.4, -2.54, 7.13], [-5.95, -3.43, 9.13], [-4.53, -0.23, 8.68], [-2.03, -1.17, 10.34], [-6.17, -1.19, 10.86], [-0.09, -0.05, 12.41], [-4.02, 0.06, 12.28], [-2.06, 1.19, 14.08], [-4.11, -2.37, 14.08], [0.0, 0.0, 15.72], [-4.11, 0.0, 15.72], [-4.11, 2.37, 17.37], [-6.17, -1.19, 17.37], [0.0, 0.0, 19.01], [-4.11, 0.0, 19.01], [-2.06, 1.19, 20.65], [-4.11, -2.37, 20.65], [0.0, 0.0, 22.29], [-4.11, 0.0, 22.29], [-4.11, 2.37, 23.94], [-6.17, -1.19, 23.94], [-0.08, -0.04, 25.72], [-4.03, 0.05, 25.6], [-2.07, 1.18, 27.68], [-4.11, -2.37, 27.17], [-7.85, 0.21, 29.29], [-4.31, -0.11, 28.86], [-5.89, -1.03, 30.86], [-3.86, 2.51, 53.35], [-8.1, 0.07, 51.45], [-3.85, 0.14, 51.51], [-5.97, 1.3, 49.92], [-1.85, 1.3, 49.93], [-3.99, 2.44, 48.34], [-5.91, -1.05, 48.38], [-3.92, 0.1, 46.25], [-8.03, 0.1, 46.25], [-1.86, 1.29, 44.15], [-5.97, 1.29, 44.15], [-5.97, -1.09, 42.58], [-3.92, 2.47, 42.58], [-3.92, 0.1, 41.02], [-8.03, 0.1, 41.02], [-5.97, 1.29, 38.92], [-1.86, 1.29, 38.92], [-3.81, 2.54, 36.89], [-6.09, -1.15, 36.8], [-8.07, 0.08, 35.26], [-3.92, 0.1, 35.29], [-5.87, 1.35, 33.8], [-2.0, 1.21, 33.65], [-4.08, 2.38, 31.82]], "relaxed_positions_A": [[-4.4, -2.54, 7.13], [-5.95, -3.43, 9.13], [-4.53, -0.23, 8.68], [-2.03, -1.17, 10.34], [-6.17, -1.19, 10.86], [-0.09, -0.05, 12.41], [-4.02, 0.06, 12.28], [-2.06, 1.19, 14.08], [-4.11, -2.37, 14.08], [0.0, 0.0, 15.72], [-4.11, 0.0, 15.72], [-4.11, 2.37, 17.37], [-6.17, -1.19, 17.37], [0.0, 0.0, 19.01], [-4.11, 0.0, 19.01], [-2.06, 1.19, 20.65], [-4.11, -2.37, 20.65], [0.0, 0.0, 22.29], [-4.11, 0.0, 22.29], [-4.11, 2.37, 23.94], [-6.17, -1.19, 23.94], [-0.09, -0.05, 25.71], [-4.04, 0.04, 25.58], [-2.08, 1.17, 27.57], [-4.1, -2.37, 27.11], [-7.87, 0.2, 29.18], [-4.28, -0.1, 28.76], [-5.9, -1.03, 30.67], [-3.86, 2.52, 53.33], [-8.1, 0.07, 51.44], [-3.85, 0.15, 51.49], [-5.97, 1.3, 49.9], [-1.86, 1.3, 49.92], [-3.99, 2.44, 48.33], [-5.91, -1.04, 48.36], [-3.92, 0.1, 46.24], [-8.03, 0.1, 46.24], [-1.86, 1.29, 44.14], [-5.98, 1.29, 44.14], [-5.98, -1.08, 42.57], [-3.92, 2.48, 42.57], [-3.92, 0.1, 41.01], [-8.03, 0.1, 41.01], [-5.98, 1.29, 38.91], [-1.86, 1.29, 38.91], [-3.84, 2.52, 36.82], [-6.07, -1.14, 36.75], [-8.07, 0.08, 35.23], [-3.92, 0.1, 35.22], [-5.88, 1.34, 33.72], [-1.98, 1.22, 33.6], [-4.05, 2.4, 31.78]], "largest_force_eV_per_A": 0.06}, "notes_on_the_results": {"warnings": ["MnTe's bare levels, and so the dipole, are those of its partly filled plane, and may be far from a real surface's. So may the line-up, where the crystals hardly bond.", "TlBiS₂'s bare levels, and so the dipole, are those of its partly filled plane, and may be far from a real surface's. So may the line-up, where the crystals hardly bond.", "Spin–orbit coupling may close or invert TlBiS₂'s gap, so its edges may be out by a few tenths of an eV.", "The comparison with measurements had no search of the whole zone, and took every spin–orbit shift from r²SCAN, so it doesn't test how the edges of TlBiS₂ are found here."]}, "run_times": ["structure search with the learned potential PET-MAD and D3 (52 atoms): 161 s on 16 vCPUs (AMD EPYC).", "r²SCAN+rVV10 potentials and edges of a bulk crystal in our DFT code, 2 runs (4 atoms): 6 to 7 s each on 16 vCPUs (AMD EPYC, Intel Xeon).", "HSE06 band edges of a bulk crystal in our DFT code, 2 runs (4 atoms): 9 to 14 s each on 16 vCPUs (AMD EPYC, Intel Xeon).", "r²SCAN+rVV10 relaxation of a slab in our DFT code, 3 runs (24 to 52 atoms): 28 to 318 s each on 16 vCPUs (Intel Xeon).", "r²SCAN+rVV10 single point of a slab in our DFT code, 3 runs (24 to 52 atoms): 24 to 154 s each on 16 vCPUs (Intel Xeon).", "HSE06 band edges of MnTe, at listed points and over the zone, in our DFT code (4 atoms): 14 s on 16 vCPUs (AMD EPYC).", "HSE06 band edges of TlBiS₂, at listed points and over the zone, in our DFT code (4 atoms): 13 s on 16 vCPUs (AMD EPYC).", "HSE06 band edges of TlBiS₂ over the zone, without and with spin–orbit coupling, each started from r²SCAN, in our DFT code (4 atoms): 46 s on 16 vCPUs (Intel Xeon)."]}